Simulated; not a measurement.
{"formula": "BiRh(SeO3)3", "space_group": "P2_12_12_1", "property": "orbital make-up of the electronic states", "method": {"name": "r²SCAN, with Löwdin's projections of the states", "program": "our DFT code", "known_error": "In our tests on 61 crystals, our DFT code and VASP agreed within 0.05 eV on a centre and 1 point on a share nine times in ten, but another choice of orbitals often changes a share by 10 to 60% of itself, and typically moves a centre by 0.1 eV, or by 0.3 for an early metal's d and 0.7 for a metal's p."}, "notes": ["Our DFT code projects the states on free atoms' orbitals, made orthogonal by Löwdin's method, and our own script averages over energy, so counts and shares are approximate.", "A shell's centre is the mean energy of the middle 80% of its filled states, over all its element's atoms, and its marks are the means around their 10% and 90% points. Its count includes its share of the bonds, so a formally empty shell has one too.", "What a shell has below the lowest energy that is counted, as in the 2s bands of N, O and F, is left out, so its count can be short.", "Energies are from the valence-band top, and states are counted down to −12 eV, or −17 for Bi 6s. A shell may have gaps between its marks, so its centre is a mean and needn't be a level. Weight in a distant band can pull a mark far out, and the centre too.", "The shares of the highest filled and the lowest empty state are means over any states that are degenerate with them. Those within 0.3 eV can differ, since a flatter band nearby can outweigh that state.", "The rest of the states lies in shells that aren't named, such as most elements' outer s, or in no orbital, as between the atoms. Most metals' empty p shells aren't projected on, so their neighbours' counts and shares take in part of that weight.", "These states are calculated without spin–orbit coupling, which would split Bi 6p and Se 4p.", "The remaining notes are on the crystal's structure and ground state.", "In our tests on compounds of Rh, Ir, Pd, Pt or Au with oxygen or a halogen, the gap in r²SCAN was typically 30 to 50% narrower than HSE06's, which may itself be too wide.", "With spin–orbit coupling a gap in r²SCAN is usually too narrow, so it needn't be nearer the real one than the gap without."], "caution": "The crystal's structure or ground state is in some doubt; see the notes after the results.", "values": {"filled_shells": {"Bi 6s": {"electrons_per_atom": 1.8, "centre_eV": -9.28, "lower_mark_eV": -12.7, "upper_mark_eV": -2.6}, "Bi 6p": {"electrons_per_atom": 1.2, "centre_eV": -4.8, "lower_mark_eV": -7.3, "upper_mark_eV": -2.1}, "Rh 4d": {"electrons_per_atom": 7.2, "centre_eV": -2.03, "lower_mark_eV": -6.2, "upper_mark_eV": -0.1}, "Se 4p": {"electrons_per_atom": 2.1, "centre_eV": -5.83, "lower_mark_eV": -7.4, "upper_mark_eV": -2.0}, "O 2p": {"electrons_per_atom": 4.7, "centre_eV": -3.9, "lower_mark_eV": -7.1, "upper_mark_eV": -1.7}}, "shares_within_0.3_eV_of_the_valence_band_top_percent": {"Rh 4d": 59, "O 2p": 34, "Se 4p": 3, "Bi 6p": 1, "the rest": 3}, "shares_within_0.3_eV_of_the_conduction_band_bottom_percent": {"Rh 4d": 54, "O 2p": 21, "Se 4p": 7, "Bi 6p": 5, "the rest": 13}, "shares_of_the_highest_filled_state_percent": {"Rh 4d": 55, "O 2p": 38, "Se 4p": 4, "the rest": 3}, "shares_of_the_lowest_empty_state_percent": {"Rh 4d": 51, "O 2p": 17, "Bi 6p": 10, "Se 4p": 8, "the rest": 14}}, "structure": {"cell": {"a": 7.568, "b": 8.69, "c": 12.748}, "sites": [["Bi", "4a", 0.2213, 0.2038, 0.4721], ["Rh", "4a", 0.2478, 0.7761, 0.6722], ["Se", "4a", 0.0655, 0.4499, 0.6784], ["Se", "4a", 0.0693, 0.9033, 0.2253], ["Se", "4a", 0.0887, 0.4054, 0.9555], ["O", "4a", 0.0317, 0.6427, 0.6717], ["O", "4a", 0.0405, 0.0788, 0.1679], ["O", "4a", 0.0419, 0.3947, 0.5483], ["O", "4a", 0.0817, 0.6042, 0.9532], ["O", "4a", 0.1292, 0.3873, 0.0859], ["O", "4a", 0.1382, 0.8868, 0.5465], ["O", "4a", 0.1452, 0.3393, 0.2967], ["O", "4a", 0.1507, 0.9104, 0.7878], ["O", "4a", 0.1748, 0.7947, 0.1325]], "relaxed_in": "r²SCAN", "starting_structure": "a guess, made by putting other elements into another crystal's structure, and relaxing or resizing it with learned potentials"}, "ground_state": {"method": "r²SCAN", "program": "our DFT code", "energy_above_hull_meV_per_atom": 0, "magnetic_order": "none"}, "notes_on_the_results": {"notes": ["The remaining notes are on the crystal's structure and ground state.", "The ground state's band edges weren't searched for again with spin–orbit coupling, so its gap with that may be too wide."]}, "run_times": {"this_property": ["Our DFT code, r²SCAN single point with density of states (56 atoms, 36 k-points, 280-point k-mesh for the density of states): 5.5 min on 16 vCPUs (AMD EPYC)."]}}